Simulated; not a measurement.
{"material": "Fm-3m HfO₂(110) on Fm-3m Na₂Te(110)", "family": "junctions of semiconductors and insulators", "design": {"substrate": "Na2Te", "film": "HfO2 Fm-3m", "fit": 1}, "method": "One abrupt interface between two stoichiometric slabs in vacuum, at 0 K, with the film strained to the substrate. Indices are on the axes of each space group's standard setting. Each crystal was relaxed beforehand in r²SCAN+rVV10 in VASP. The learned potential PET-MAD ranked its faces and endings, and with D3 chose the arrangement, and but for magnetic metals and some other magnets set the film's thinning and inner displacements and each slab's far face, which DFT holds as they are. r²SCAN+rVV10 in our DFT code (PAW, 480 eV, dipole correction) relaxed up to 6 Å on each side of the interface, and the same atoms of each slab alone, for up to three pairs of endings. The values are those of the pair with the highest work of separation less the cost of its two cuts, which is the potential's less what the bare slabs gain in DFT. Band edges are those of the unstrained bulk crystals in HSE06, plus any spin–orbit shift from r²SCAN in VASP, lined up by the atoms' potentials in each slab's middle, and followed to the interface along any field there.", "check_against_measurements": {"summary": "The valence offsets were compared with published measurements on 103 pairs, whatever face was measured, and the conduction offsets on 40, many of them derived from measured gaps. They were 0.91 and 0.93 eV off (root mean square). Half of the valence offsets were within 0.38 eV, but 19 missed by over 1 eV, and the worst by 3.9 eV. Sorted afterwards, those with a face that is said to be made neutral by a partly filled plane, or with a warning of a field, did no better than predicting no change, and those with a gap of over 6 eV were about 1.2 eV off. The work and the dipole are unchecked. About a fifth of the library was added after this comparison: most of its magnets, ordered alloys and semimetals, every crystal of over 24 atoms, and those with Pr, Nd or a noble gas.", "properties": {"valence offset": {"bar": "missed, with a mean error in a change of 0.92 eV, against a bar of 0.35 and 1.76 for predicting no change", "least_change_taken_as_resolved": "0.95 eV"}, "conduction offset": {"bar": "missed, with a mean error in a change of 0.70 eV, against a bar of 0.35 and 1.42 for predicting no change", "least_change_taken_as_resolved": "0.95 eV"}}}, "known_limit": "Our DFT code often warns that a k-mesh, which is shifted off Γ, lacks the crystal's symmetry. For 107 bulk crystals with that warning, the HSE06 gaps were within 0.1 eV of VASP's. Its effect on the slabs is untested.", "warnings": ["Nothing tests how far the two crystals would react in time, or whether this interface could be grown. Other faces, endings or oxygen contents can give very different values."], "substrate": {"formula": "Na2Te", "space_group": "Fm-3m", "lattice_lengths_A": [7.223, 7.223, 7.223], "face": "(110)", "cells_in_the_ending": 1, "outer_planes_before_relaxing": "Na₂Te, Na₂Te at 2.6 Å", "on_the_relaxed_bare_face": "each element's outermost atom lies at a depth of 0.0 Å for Te and 0.1 Å for Na", "hse06_gap_eV": 2.72, "r2scan_rvv10_gap_without_spin_orbit_coupling_eV": 2.66, "spin_orbit_coupling_included": true, "bare_ionisation_energy_eV": 5.08, "bare_electron_affinity_eV": 2.36}, "film": {"formula": "HfO2", "space_group": "Fm-3m", "lattice_lengths_A": [5.038, 5.038, 5.038], "face": "(110)", "cells_in_the_ending": 1, "outer_planes_before_relaxing": "HfO₂, HfO₂ at 1.8 Å", "on_the_relaxed_bare_face": "each element's outermost atom lies at a depth of 0.0 Å for O and 0.3 Å for Hf", "note": "The lattice lengths are the unstrained crystal's, and the bare levels the strained film's.", "hse06_gap_eV": 5.43, "r2scan_rvv10_gap_without_spin_orbit_coupling_eV": 4.29, "spin_orbit_coupling_included": true, "bare_ionisation_energy_eV": 6.7, "bare_electron_affinity_eV": 1.27}, "fit": "2 cells of HfO₂(110) on 1 of Na₂Te(110), with [001] along [1-10], in 36.9 Å² and 90 atoms; the film is strained by +1.4% and +1.4% in the plane and −1.1% along its normal", "values": {"valence_offset_eV": -1.85, "conduction_offset_eV": 0.86, "work_of_separation_J_per_m2": 1.09, "shortest_distance_across_A": 2.27, "interface_dipole_eV": -0.23, "alignment": "straddling (type I), with the lower conduction edge in Na₂Te and the higher valence edge in Na₂Te"}, "standard_errors": {}, "definitions": {"valence_offset_eV": "The film's valence edge less the substrate's.", "conduction_offset_eV": "The film's conduction edge less the substrate's.", "work_of_separation_J_per_m2": "The energy to part the interface into two relaxed slabs, with the film still strained.", "shortest_distance_across_A": "The shortest distance between an atom of the substrate and one of the film.", "interface_dipole_eV": "How far joining raises the film's levels against the substrate's, from where a common vacuum level puts them."}, "search": ["the learned potential PET-MAD, with D3's dispersion, relaxed 32 placings, and has a work of separation of 1.18 J/m² for this one", "Na₂Te ends, before relaxing and in one cell of its face, in Na₂Te, Na₂Te at 2.6 Å", "HfO₂ ends, before relaxing and in one cell of its face, in HfO₂, HfO₂ at 1.8 Å"], "other_endings": [], "bonding": "shortest distance across 2.27 Å (O–Na, the film's atom first); contacts within 1.17 times their covalent radii and 0.7 Å of both atoms' shortest: O–Na 10.8 per nm² at 2.27–2.58 Å, Hf–Te 2.7 per nm² at 2.86 Å", "structure": {"cell_A": [[5.108, 0.0, 0.0], [0.0, 7.223, 0.0], [0.0, 0.0, 51.2]], "symbols": "Na Na Te Na Na Te Na Na Te Na Na Te Na Na Te Na Na Te Na Na Te Na Na Te Hf O O Hf O O Hf O O Hf O O Hf O O Hf O O Hf O O Hf O O Hf O O Hf O O Hf O O Hf O O Hf O O Hf O O Hf O O Hf O O Hf O O Hf O O Hf O O Hf O O Hf O O Hf O O", "substrate_atoms": 24, "positions_from_the_learned_potential_A": [[0.01, 5.24, 6.67], [0.01, 1.99, 6.67], [2.56, 3.61, 6.6], [2.56, 1.82, 9.11], [2.55, 5.4, 9.11], [5.11, 0.0, 9.04], [0.0, 5.42, 11.65], [0.0, 1.81, 11.65], [2.55, 3.61, 11.65], [2.55, 1.81, 14.21], [2.55, 5.42, 14.21], [0.0, 0.0, 14.21], [0.0, 5.42, 16.76], [0.0, 1.81, 16.76], [2.55, 3.61, 16.76], [2.55, 1.81, 19.31], [2.55, 5.42, 19.31], [0.0, 0.0, 19.31], [0.0, 5.3, 21.74], [5.1, 1.92, 21.74], [2.55, 3.61, 21.96], [2.47, 1.81, 24.7], [2.61, 5.47, 24.69], [0.02, 7.22, 23.96], [4.62, 3.6, 44.26], [0.81, 1.8, 44.53], [3.51, 1.8, 44.6], [2.13, 1.79, 43.0], [3.26, 3.6, 42.77], [0.76, 7.21, 42.7], [0.02, 7.21, 40.74], [1.56, 1.8, 40.95], [4.15, 1.79, 40.78], [2.55, 1.8, 39.09], [3.81, 7.21, 39.09], [1.28, 3.6, 39.09], [5.1, 7.21, 37.33], [1.26, 1.79, 37.33], [3.83, 1.8, 37.33], [2.55, 1.8, 35.57], [3.81, 7.21, 35.57], [1.28, 7.21, 35.57], [5.1, 7.21, 33.81], [1.26, 1.79, 33.81], [3.83, 1.8, 33.81], [2.55, 1.8, 32.05], [3.81, 7.21, 32.05], [1.28, 7.21, 32.05], [0.07, 7.22, 30.33], [1.55, 1.68, 30.22], [4.13, 1.81, 30.28], [2.46, 1.84, 28.36], [3.52, 0.07, 28.39], [1.01, 7.1, 28.37], [4.9, 0.19, 26.8], [1.2, 1.88, 26.72], [3.82, 1.93, 26.61], [4.62, 7.21, 44.26], [0.81, 5.41, 44.53], [3.51, 5.41, 44.6], [2.13, 5.41, 43.0], [3.26, 7.21, 42.77], [0.76, 3.6, 42.7], [0.02, 3.6, 40.74], [1.56, 5.41, 40.95], [4.15, 5.41, 40.78], [2.55, 5.41, 39.09], [3.81, 3.6, 39.09], [1.28, 7.21, 39.09], [5.1, 3.6, 37.33], [1.26, 5.41, 37.33], [3.83, 5.41, 37.33], [2.55, 5.41, 35.57], [3.81, 3.6, 35.57], [1.28, 3.6, 35.57], [5.1, 3.6, 33.81], [1.26, 5.41, 33.81], [3.83, 5.41, 33.81], [2.55, 5.41, 32.05], [3.81, 3.6, 32.05], [1.28, 3.6, 32.05], [5.1, 3.64, 30.37], [1.54, 5.46, 30.24], [4.1, 5.43, 30.26], [2.48, 5.42, 28.29], [3.6, 3.61, 28.5], [1.07, 3.59, 28.62], [5.06, 3.65, 26.99], [1.47, 4.98, 26.58], [4.03, 5.46, 26.73]], "relaxed_positions_A": [[0.01, 5.24, 6.67], [0.01, 1.99, 6.67], [2.56, 3.61, 6.6], [2.56, 1.82, 9.11], [2.55, 5.4, 9.11], [5.11, 0.0, 9.04], [0.0, 5.42, 11.65], [0.0, 1.81, 11.65], [2.55, 3.61, 11.65], [2.55, 1.81, 14.21], [2.55, 5.42, 14.21], [0.0, 0.0, 14.21], [0.0, 5.42, 16.76], [0.0, 1.81, 16.76], [2.55, 3.61, 16.76], [2.55, 1.81, 19.31], [2.55, 5.42, 19.31], [0.0, 0.0, 19.31], [0.0, 5.3, 21.74], [5.1, 1.89, 21.75], [2.55, 3.6, 21.99], [2.47, 1.79, 24.69], [2.57, 5.46, 24.67], [0.01, 7.19, 24.0], [4.61, 3.61, 44.29], [0.8, 1.81, 44.56], [3.5, 1.81, 44.62], [2.11, 1.81, 43.03], [3.25, 3.61, 42.79], [0.75, 7.23, 42.73], [0.01, 7.22, 40.77], [1.55, 1.81, 40.97], [4.13, 1.81, 40.81], [2.53, 1.81, 39.12], [3.8, 7.22, 39.12], [1.26, 3.61, 39.12], [5.09, 7.23, 37.36], [1.25, 1.81, 37.36], [3.82, 1.81, 37.36], [2.53, 1.81, 35.59], [3.8, 7.22, 35.59], [1.26, 7.23, 35.59], [5.09, 7.23, 33.83], [1.25, 1.81, 33.83], [3.82, 1.81, 33.83], [2.53, 1.81, 32.07], [3.8, 7.22, 32.07], [1.26, 7.23, 32.07], [0.05, 7.23, 30.33], [1.55, 1.7, 30.24], [4.13, 1.82, 30.34], [2.46, 1.85, 28.38], [3.55, 0.09, 28.47], [1.03, 7.1, 28.39], [4.9, 0.21, 26.84], [1.19, 1.88, 26.76], [3.81, 1.93, 26.64], [4.61, 7.23, 44.29], [0.8, 5.42, 44.56], [3.5, 5.42, 44.62], [2.11, 5.42, 43.03], [3.25, 7.22, 42.79], [0.75, 3.62, 42.73], [0.01, 3.61, 40.77], [1.55, 5.42, 40.97], [4.13, 5.42, 40.81], [2.53, 5.42, 39.12], [3.8, 3.61, 39.12], [1.26, 7.23, 39.12], [5.09, 3.61, 37.36], [1.25, 5.42, 37.36], [3.82, 5.42, 37.36], [2.53, 5.42, 35.59], [3.8, 3.61, 35.59], [1.26, 3.61, 35.59], [5.09, 3.61, 33.83], [1.25, 5.42, 33.83], [3.82, 5.42, 33.83], [2.53, 5.42, 32.07], [3.8, 3.61, 32.07], [1.26, 3.61, 32.07], [5.09, 3.65, 30.39], [1.54, 5.47, 30.27], [4.09, 5.44, 30.29], [2.49, 5.42, 28.32], [3.61, 3.61, 28.55], [1.08, 3.62, 28.64], [5.06, 3.66, 27.01], [1.48, 4.98, 26.6], [4.04, 5.48, 26.8]], "largest_force_eV_per_A": 0.052}, "run_times": ["structure search with the learned potential PET-MAD and D3 (90 atoms): 297 s on 16 vCPUs (AMD EPYC).", "r²SCAN+rVV10 potentials and edges of a bulk crystal in our DFT code, 2 runs (3 atoms): 5 to 7 s each on 16 vCPUs (AMD EPYC, Intel Xeon).", "HSE06 band edges of a bulk crystal in our DFT code, 2 runs (3 atoms): 6 to 8 s each on 16 vCPUs (AMD EPYC, Intel Xeon).", "r²SCAN+rVV10 relaxation of a slab in our DFT code, 3 runs (24 to 90 atoms): 27 to 188 s each on 16 vCPUs (Intel Xeon).", "r²SCAN+rVV10 single point of a slab in our DFT code, 3 runs (24 to 90 atoms): 18 to 193 s each on 16 vCPUs (Intel Xeon)."]}